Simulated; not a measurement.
{"material": "P6₃/mmc InSe(0001) on R-3 La₄Ti₃O₁₂(01-12)", "family": "junctions of semiconductors and insulators", "design": {"substrate": "La4Ti3O12", "film": "InSe", "fit": 1}, "method": "One abrupt interface between two stoichiometric slabs in vacuum, at 0 K, with the film strained to the substrate. Each crystal was relaxed beforehand in r²SCAN+rVV10 in VASP. The learned potential PET-MAD ranked its faces and endings, and with D3 chose the arrangement, and but for a ferromagnet set the film's thinning and inner displacements and each slab's far face, which DFT holds as they are. r²SCAN+rVV10 in our DFT code (PAW, 480 eV, dipole correction) relaxed up to 6 Å on each side of the interface, and the same atoms of each slab alone, for up to three pairs of endings. The values are those of the pair with the highest work of separation less what its two cuts cost in the potential. Band edges are those of the unstrained bulk crystals in HSE06, plus any spin–orbit shift from r²SCAN in VASP, lined up by the atoms' potentials in each slab's middle, and followed to the interface along any field there.", "check_against_measurements": {"summary": "The valence offsets were compared with published measurements on 103 pairs, whatever face was measured, and the conduction offsets on 40, many of them derived from measured gaps. They were 0.91 and 0.93 eV off (root mean square). Half of the valence offsets were within 0.38 eV, but 19 missed by over 1 eV, and the worst by 3.9 eV. Sorted afterwards, those with a face that is said to be made neutral by a partly filled plane, or with a warning of a field, did no better than predicting no change, and those with a gap of over 6 eV were about 1.2 eV off. The work and the dipole are unchecked. About a fifth of the library was added after this comparison: most of its magnets, ordered alloys and semimetals, every crystal of over 24 atoms, and those with Pr, Nd or a noble gas.", "properties": {"valence offset": {"bar": "missed, with a mean error in a change of 0.92 eV, against a bar of 0.35 and 1.76 for predicting no change", "least_change_taken_as_resolved": "0.95 eV"}, "conduction offset": {"bar": "missed, with a mean error in a change of 0.70 eV, against a bar of 0.35 and 1.42 for predicting no change", "least_change_taken_as_resolved": "0.95 eV"}}}, "known_limit": "Our DFT code often warns that a k-mesh, which is shifted off Γ, lacks the crystal's symmetry. For 107 bulk crystals with that warning, the HSE06 gaps were within 0.1 eV of VASP's. Its effect on the slabs is untested.", "warnings": ["Nothing tests whether the two crystals would react, or whether this interface could be grown. Other faces, endings or oxygen contents can give very different values."], "substrate": {"formula": "La4Ti3O12", "space_group": "R-3", "lattice_lengths_A": [5.55, 5.55, 26.082], "face": "(01-12)", "cells_in_the_ending": 1, "outer_planes_before_relaxing": "LaO, LaO at 0.6 Å, O₂ at 0.9 Å, TiO at 1.3 Å", "hse06_gap_eV": 4.5, "spin_orbit_coupling_included": true, "bare_ionisation_energy_eV": 5.39, "bare_electron_affinity_eV": 0.89}, "film": {"formula": "InSe", "space_group": "P6_3/mmc", "lattice_lengths_A": [4.026, 4.026, 16.911], "face": "(0001)", "cells_in_the_ending": 1, "outer_planes_before_relaxing": "Se, In at 1.3 Å", "hse06_gap_eV": 1.12, "spin_orbit_coupling_included": true, "bare_ionisation_energy_eV": 5.72, "bare_electron_affinity_eV": 4.6}, "fit": "7 cells of InSe(0001) on 2 of La₄Ti₃O₁₂(01-12), with [1-540] along [20-2-1], in 102.8 Å² and 236 atoms; the film is strained by +4.2% and +0.4% in the plane and −1.4% along its normal", "values": {"valence_offset_eV": 0.03, "conduction_offset_eV": -3.34, "work_of_separation_J_per_m2": 0.34, "shortest_distance_across_A": 3.14, "interface_dipole_eV": 0.36, "alignment": "between types I and II, as the two valence edges are nearly level"}, "standard_errors": {}, "definitions": {"valence_offset_eV": "The film's valence edge less the substrate's.", "conduction_offset_eV": "The film's conduction edge less the substrate's.", "work_of_separation_J_per_m2": "The energy to part the interface into two relaxed slabs, with the film still strained.", "shortest_distance_across_A": "The shortest distance between an atom of the substrate and one of the film.", "interface_dipole_eV": "How far joining raises the film's levels against the substrate's, from where a common vacuum level puts them."}, "search": ["the learned potential PET-MAD, with D3's dispersion, relaxed 32 placings, and has a work of separation of 0.54 J/m² for this one", "La₄Ti₃O₁₂ ends, before relaxing and in one cell of its face, in LaO, LaO at 0.6 Å, O₂ at 0.9 Å, TiO at 1.3 Å", "InSe ends, before relaxing and in one cell of its face, in Se, In at 1.3 Å"], "other_endings": [], "bonding": "shortest distance across 3.14 Å (Se–O, the film's atom first); contacts within 1.17 times their covalent radii and 0.7 Å of both atoms' shortest: Se–La 3.9 per nm² at 3.27–3.50 Å", "structure": {"cell_A": [[5.55, 9.266, 0.0], [-5.55, 9.266, 0.0], [0.0, 0.0, 56.0]], "symbols": "La O O La O O Ti O O Ti O O Ti O O La O O La La O O La O O Ti O O Ti O O Ti O O La O O La La O O La O O Ti O O Ti O O Ti O O La O O La La O O La O O Ti O O Ti O O Ti O O La O O La La O O La O O Ti O O Ti O O Ti O O La O O La La O O La O O Ti O O Ti O O Ti O O La O O La La O O La O O Ti O O Ti O O Ti O O La O O La La O O La O O Ti O O Ti O O Ti O O La O O La Se In In Se Se In In Se Se In In Se Se In In Se Se In In Se Se In In Se Se In In Se Se In In Se Se In In Se Se In In Se Se In In Se Se In In Se Se In In Se Se In In Se Se In In Se Se In In Se Se In In Se Se In In Se Se In In Se Se In In Se Se In In Se", "substrate_atoms": 152, "positions_from_the_learned_potential_A": [[-0.22, 14.12, 7.41], [2.96, 5.26, 7.24], [-4.19, 9.63, 7.65], [2.85, 7.78, 7.84], [-0.25, 16.37, 7.8], [-1.47, 9.77, 8.08], [0.1, 10.66, 8.3], [1.33, 3.07, 8.15], [-1.3, 12.42, 8.68], [-2.91, 13.52, 8.85], [1.12, 5.41, 9.31], [-1.52, 14.9, 9.67], [0.01, 7.05, 9.67], [1.63, 7.98, 9.83], [0.39, 1.33, 10.11], [-2.73, 10.33, 10.13], [4.3, 8.24, 10.36], [-3.09, 12.95, 10.76], [-0.03, 3.7, 10.88], [2.78, 6.51, 11.54], [0.31, 6.5, 11.64], [-1.53, 11.25, 12.03], [0.0, 9.22, 12.25], [2.41, 8.93, 12.32], [1.17, 2.22, 12.59], [-2.77, 12.42, 12.78], [-1.23, 13.82, 12.82], [1.55, 4.75, 13.34], [0.0, 5.94, 13.46], [4.0, 7.14, 13.58], [1.23, 7.33, 14.1], [2.77, 8.73, 14.14], [-1.17, 9.67, 14.33], [-2.41, 12.22, 14.6], [0.0, 2.66, 14.67], [-4.01, 9.89, 14.92], [-0.32, 14.75, 15.33], [2.77, 5.37, 15.38], [-0.0, 17.44, 16.05], [3.1, 8.06, 16.09], [1.24, 3.66, 16.5], [-2.77, 10.89, 16.76], [-0.37, 10.59, 16.83], [-1.6, 13.14, 17.1], [-0.0, 14.08, 17.29], [1.55, 6.22, 17.33], [-1.23, 15.68, 17.85], [2.77, 7.6, 17.97], [1.23, 8.8, 18.09], [4.0, 8.99, 18.61], [0.0, 1.13, 18.65], [-3.95, 11.33, 18.84], [0.35, 4.61, 19.09], [-2.79, 13.59, 19.19], [-1.24, 11.56, 19.41], [2.47, 7.03, 19.76], [-0.01, 7.04, 19.9], [-2.75, 9.84, 20.56], [0.32, 0.59, 20.64], [-1.54, 14.55, 21.05], [-0.07, 3.22, 21.34], [-3.17, 12.2, 21.33], [1.13, 5.56, 21.57], [2.75, 6.48, 21.76], [4.28, 7.92, 21.71], [1.65, 8.12, 22.09], [-5.44, 9.28, 22.57], [-1.47, 10.39, 22.73], [-4.11, 10.46, 23.29], [-2.93, 12.13, 23.14], [-1.36, 13.04, 23.38], [3.04, 6.43, 23.6], [-0.11, 15.02, 23.66], [1.32, 3.91, 23.69], [-0.22, 17.54, 24.13], [2.94, 8.7, 24.06], [-0.22, 4.86, 7.41], [-2.58, 5.26, 7.24], [1.36, 9.63, 7.65], [-2.7, 7.78, 7.84], [-0.25, 7.11, 7.8], [4.08, 9.77, 8.08], [0.1, 1.4, 8.3], [1.33, 12.34, 8.15], [-1.3, 3.15, 8.68], [2.64, 13.52, 8.85], [1.12, 14.67, 9.31], [-1.52, 5.64, 9.67], [0.01, 16.32, 9.67], [-3.92, 7.98, 9.83], [0.39, 10.6, 10.11], [2.82, 10.33, 10.13], [-1.25, 8.24, 10.36], [2.46, 12.95, 10.76], [-0.03, 12.97, 10.88], [-2.77, 6.51, 11.54], [0.31, 15.77, 11.64], [4.02, 11.25, 12.03], [0.0, 18.49, 12.25], [-3.14, 8.93, 12.32], [1.17, 11.48, 12.59], [2.77, 12.42, 12.78], [-1.23, 4.56, 12.82], [1.55, 14.01, 13.34], [0.0, 15.21, 13.46], [-1.55, 7.14, 13.58], [-4.32, 7.33, 14.1], [-2.77, 8.73, 14.14], [4.38, 9.67, 14.33], [3.14, 12.22, 14.6], [0.0, 11.93, 14.67], [1.54, 9.89, 14.92], [-0.32, 5.48, 15.33], [-2.77, 5.37, 15.38], [-0.0, 8.17, 16.05], [-2.45, 8.06, 16.09], [1.24, 12.92, 16.5], [2.77, 10.89, 16.76], [-0.37, 1.32, 16.83], [-1.6, 3.88, 17.1], [-0.0, 4.82, 17.29], [1.55, 15.48, 17.33], [-1.23, 6.41, 17.85], [-2.77, 7.6, 17.97], [-4.32, 8.8, 18.09], [-1.55, 8.99, 18.61], [0.0, 10.39, 18.65], [1.6, 11.33, 18.84], [0.36, 13.88, 19.1], [2.75, 13.59, 19.19], [-1.25, 2.3, 19.4], [-3.1, 7.04, 19.77], [-0.02, 16.3, 19.9], [2.79, 9.84, 20.56], [0.32, 9.83, 20.63], [-1.55, 5.31, 21.06], [-0.08, 12.48, 21.37], [2.37, 12.21, 21.31], [1.11, 14.85, 21.62], [-2.82, 6.5, 21.77], [-1.25, 7.89, 21.73], [-3.88, 8.16, 22.11], [0.11, 9.26, 22.55], [4.08, 10.41, 22.73], [1.44, 10.45, 23.23], [2.65, 12.12, 23.12], [-1.36, 3.79, 23.35], [-2.55, 6.45, 23.62], [-0.13, 5.79, 23.6], [1.34, 13.13, 23.7], [-0.18, 8.26, 24.12], [-2.59, 8.71, 24.08], [-0.89, 6.08, 48.76], [-3.24, 6.5, 47.54], [-3.25, 6.5, 44.74], [-0.9, 6.07, 43.53], [-3.25, 6.49, 40.42], [-0.89, 6.07, 39.21], [-0.88, 6.06, 36.41], [-3.24, 6.48, 35.19], [-0.9, 6.06, 32.09], [-3.25, 6.48, 30.92], [-3.26, 6.42, 28.13], [-0.91, 6.02, 26.87], [-3.27, 12.69, 48.76], [-0.07, 3.85, 47.54], [-0.08, 3.85, 44.74], [-3.27, 12.69, 43.53], [-0.08, 3.85, 40.42], [-3.27, 12.69, 39.21], [-3.26, 12.68, 36.41], [-0.07, 3.84, 35.19], [-3.28, 12.68, 32.09], [-0.09, 3.83, 30.86], [-0.05, 3.73, 28.01], [-3.25, 12.61, 26.76], [3.87, 11.37, 48.76], [1.51, 11.8, 47.54], [1.5, 11.79, 44.74], [3.86, 11.37, 43.53], [1.51, 11.79, 40.42], [3.87, 11.36, 39.21], [3.87, 11.35, 36.41], [1.52, 11.78, 35.19], [3.85, 11.36, 32.09], [1.5, 11.78, 30.86], [1.51, 11.75, 28.02], [3.83, 11.31, 26.7], [-4.06, 8.72, 48.76], [4.68, 9.15, 47.54], [4.68, 9.15, 44.74], [-4.07, 8.72, 43.53], [4.68, 9.14, 40.42], [-4.06, 8.72, 39.21], [-4.05, 8.7, 36.41], [4.69, 9.13, 35.19], [-4.07, 8.71, 32.09], [4.67, 9.14, 30.91], [4.64, 9.18, 28.11], [-4.04, 8.72, 27.0], [3.08, 7.4, 48.76], [0.72, 7.82, 47.54], [0.71, 7.82, 44.74], [3.07, 7.4, 43.53], [0.72, 7.82, 40.42], [3.07, 7.39, 39.21], [3.08, 7.38, 36.41], [0.73, 7.81, 35.19], [3.06, 7.39, 32.09], [0.7, 7.81, 30.9], [0.63, 7.84, 28.11], [3.03, 7.35, 26.99], [0.7, 14.02, 48.76], [-1.66, 14.44, 47.54], [-1.67, 14.44, 44.74], [0.69, 14.02, 43.53], [-1.66, 14.43, 40.42], [0.69, 14.01, 39.21], [0.7, 14.0, 36.41], [-1.65, 14.42, 35.19], [0.68, 14.01, 32.09], [-1.67, 14.43, 30.9], [-1.69, 14.32, 28.11], [0.65, 14.03, 26.85], [-0.1, 10.05, 48.76], [-2.45, 10.47, 47.54], [-2.46, 10.47, 44.74], [-0.1, 10.05, 43.53], [-2.45, 10.46, 40.42], [-0.1, 10.04, 39.21], [-0.09, 10.03, 36.41], [-2.44, 10.45, 35.19], [-0.11, 10.03, 32.09], [-2.45, 10.46, 30.92], [-2.39, 10.51, 28.14], [-0.12, 10.03, 26.78]], "relaxed_positions_A": [[-0.22, 14.12, 7.41], [2.96, 5.26, 7.24], [-4.19, 9.63, 7.65], [2.85, 7.78, 7.84], [-0.25, 16.37, 7.8], [-1.47, 9.77, 8.08], [0.1, 10.66, 8.3], [1.33, 3.07, 8.15], [-1.3, 12.42, 8.68], [-2.91, 13.52, 8.85], [1.12, 5.41, 9.31], [-1.52, 14.9, 9.67], [0.01, 7.05, 9.67], [1.63, 7.98, 9.83], [0.39, 1.33, 10.11], [-2.73, 10.33, 10.13], [4.3, 8.24, 10.36], [-3.09, 12.95, 10.76], [-0.03, 3.7, 10.88], [2.78, 6.51, 11.54], [0.31, 6.5, 11.64], [-1.53, 11.25, 12.03], [0.0, 9.22, 12.25], [2.41, 8.93, 12.32], [1.17, 2.22, 12.59], [-2.77, 12.42, 12.78], [-1.23, 13.82, 12.82], [1.55, 4.75, 13.34], [0.0, 5.94, 13.46], [4.0, 7.14, 13.58], [1.23, 7.33, 14.1], [2.77, 8.73, 14.14], [-1.17, 9.67, 14.33], [-2.41, 12.22, 14.6], [0.0, 2.66, 14.67], [-4.01, 9.89, 14.92], [-0.32, 14.75, 15.33], [2.77, 5.37, 15.38], [0.0, 17.44, 16.05], [3.1, 8.06, 16.09], [1.24, 3.66, 16.5], [-2.77, 10.89, 16.76], [-0.37, 10.59, 16.83], [-1.6, 13.14, 17.1], [0.0, 14.08, 17.29], [1.55, 6.22, 17.33], [-1.23, 15.68, 17.85], [2.77, 7.6, 17.97], [1.23, 8.8, 18.09], [4.0, 8.99, 18.61], [0.0, 1.13, 18.65], [-3.95, 11.33, 18.84], [0.35, 4.61, 19.1], [-2.8, 13.6, 19.17], [-1.24, 11.55, 19.42], [2.47, 7.05, 19.79], [-0.01, 7.04, 19.88], [-2.76, 9.83, 20.55], [0.31, 0.58, 20.67], [-1.53, 14.55, 21.07], [-0.07, 3.21, 21.31], [-3.18, 12.21, 21.35], [1.15, 5.54, 21.56], [2.76, 6.47, 21.75], [4.3, 7.89, 21.78], [1.63, 8.11, 22.12], [-5.45, 9.29, 22.6], [-1.47, 10.39, 22.74], [-4.12, 10.46, 23.31], [-2.92, 12.14, 23.15], [-1.34, 13.03, 23.4], [3.01, 6.41, 23.61], [-0.1, 15.07, 23.57], [1.37, 3.92, 23.81], [-0.22, 17.54, 24.19], [2.93, 8.67, 24.02], [-0.22, 4.86, 7.41], [-2.58, 5.26, 7.24], [1.36, 9.63, 7.65], [-2.7, 7.78, 7.84], [-0.25, 7.11, 7.8], [4.08, 9.77, 8.08], [0.1, 1.4, 8.3], [1.33, 12.34, 8.15], [-1.3, 3.15, 8.68], [2.64, 13.52, 8.85], [1.12, 14.67, 9.31], [-1.52, 5.64, 9.67], [0.01, 16.32, 9.67], [-3.92, 7.98, 9.83], [0.39, 10.6, 10.11], [2.82, 10.33, 10.13], [-1.25, 8.24, 10.36], [2.46, 12.95, 10.76], [-0.03, 12.97, 10.88], [-2.77, 6.51, 11.54], [0.31, 15.77, 11.64], [4.02, 11.25, 12.03], [0.0, 18.49, 12.25], [-3.14, 8.93, 12.32], [1.17, 11.48, 12.59], [2.77, 12.42, 12.78], [-1.23, 4.56, 12.82], [1.55, 14.01, 13.34], [0.0, 15.21, 13.46], [-1.55, 7.14, 13.58], [-4.32, 7.33, 14.1], [-2.77, 8.73, 14.14], [4.38, 9.67, 14.33], [3.14, 12.22, 14.6], [0.0, 11.93, 14.67], [1.54, 9.89, 14.92], [-0.32, 5.48, 15.33], [-2.77, 5.37, 15.38], [0.0, 8.17, 16.05], [-2.45, 8.06, 16.09], [1.24, 12.92, 16.5], [2.77, 10.89, 16.76], [-0.37, 1.32, 16.83], [-1.6, 3.88, 17.1], [0.0, 4.82, 17.29], [1.55, 15.48, 17.33], [-1.23, 6.41, 17.85], [-2.77, 7.6, 17.97], [-4.32, 8.8, 18.09], [-1.55, 8.99, 18.61], [0.0, 10.39, 18.65], [1.6, 11.33, 18.84], [0.35, 13.88, 19.11], [2.75, 13.59, 19.16], [-1.25, 2.29, 19.41], [-3.08, 7.06, 19.8], [-0.01, 16.31, 19.88], [2.79, 9.83, 20.55], [0.31, 9.83, 20.66], [-1.54, 5.3, 21.08], [-0.07, 12.47, 21.33], [2.37, 12.22, 21.34], [1.14, 14.81, 21.59], [-2.81, 6.48, 21.76], [-1.24, 7.88, 21.8], [-3.91, 8.13, 22.13], [0.11, 9.28, 22.57], [4.08, 10.4, 22.74], [1.43, 10.45, 23.27], [2.65, 12.14, 23.14], [-1.33, 3.77, 23.37], [-2.57, 6.42, 23.63], [-0.11, 5.82, 23.53], [1.39, 13.15, 23.8], [-0.17, 8.26, 24.19], [-2.59, 8.67, 24.03], [-0.88, 6.08, 48.74], [-3.24, 6.5, 47.52], [-3.25, 6.5, 44.72], [-0.89, 6.07, 43.5], [-3.24, 6.49, 40.4], [-0.89, 6.07, 39.18], [-0.88, 6.06, 36.38], [-3.23, 6.48, 35.17], [-0.9, 6.06, 32.06], [-3.25, 6.48, 30.88], [-3.28, 6.45, 28.1], [-0.91, 6.04, 26.88], [-3.26, 12.69, 48.74], [-0.07, 3.85, 47.52], [-0.08, 3.85, 44.72], [-3.27, 12.69, 43.5], [-0.07, 3.85, 40.4], [-3.26, 12.69, 39.18], [-3.26, 12.68, 36.38], [-0.06, 3.84, 35.17], [-3.27, 12.68, 32.06], [-0.08, 3.83, 30.82], [-0.04, 3.78, 28.0], [-3.25, 12.65, 26.75], [3.87, 11.37, 48.74], [1.52, 11.8, 47.52], [1.51, 11.79, 44.72], [3.87, 11.37, 43.5], [1.52, 11.79, 40.4], [3.87, 11.36, 39.18], [3.88, 11.35, 36.38], [1.52, 11.78, 35.17], [3.86, 11.36, 32.06], [1.51, 11.79, 30.82], [1.5, 11.77, 27.99], [3.84, 11.34, 26.74], [-4.05, 8.72, 48.74], [4.69, 9.15, 47.52], [4.68, 9.15, 44.72], [-4.06, 8.72, 43.5], [4.69, 9.14, 40.4], [-4.06, 8.71, 39.18], [-4.05, 8.7, 36.38], [4.7, 9.13, 35.17], [-4.07, 8.71, 32.06], [4.68, 9.14, 30.86], [4.64, 9.19, 28.08], [-4.04, 8.74, 26.99], [3.08, 7.4, 48.74], [0.73, 7.82, 47.52], [0.72, 7.82, 44.72], [3.07, 7.4, 43.5], [0.72, 7.82, 40.4], [3.08, 7.39, 39.18], [3.09, 7.38, 36.38], [0.73, 7.81, 35.17], [3.07, 7.39, 32.06], [0.7, 7.82, 30.86], [0.62, 7.86, 28.07], [3.04, 7.36, 27.01], [0.7, 14.02, 48.74], [-1.65, 14.44, 47.52], [-1.66, 14.44, 44.72], [0.7, 14.02, 43.5], [-1.66, 14.43, 40.4], [0.7, 14.01, 39.18], [0.71, 14.0, 36.38], [-1.65, 14.42, 35.17], [0.69, 14.01, 32.06], [-1.67, 14.42, 30.86], [-1.67, 14.32, 28.08], [0.67, 14.03, 26.83], [-0.09, 10.05, 48.74], [-2.45, 10.47, 47.52], [-2.45, 10.47, 44.72], [-0.1, 10.05, 43.5], [-2.45, 10.46, 40.4], [-0.09, 10.04, 39.18], [-0.08, 10.03, 36.38], [-2.44, 10.45, 35.17], [-0.1, 10.03, 32.06], [-2.45, 10.46, 30.88], [-2.4, 10.53, 28.11], [-0.12, 10.05, 26.77]], "largest_force_eV_per_A": 0.055}, "run_times": ["structure search with the learned potential PET-MAD and D3 (236 atoms): 345 s on 16 vCPUs (AMD EPYC).", "r²SCAN+rVV10 potentials and edges of a bulk crystal in our DFT code, 2 runs (8 to 19 atoms): 8 s each on 16 vCPUs (AMD EPYC, Intel Xeon).", "HSE06 band edges of a bulk crystal in our DFT code (19 atoms): 15 s on 60 vCPUs (AMD EPYC).", "HSE06 band edges of a bulk crystal in our DFT code (8 atoms): 14 s on 16 vCPUs (Intel Xeon).", "r²SCAN+rVV10 relaxation of a slab in our DFT code, 3 runs (84 to 236 atoms): 54 to 3,743 s each on 16 vCPUs (AMD EPYC, Intel Xeon).", "r²SCAN+rVV10 single point of a slab in our DFT code, 3 runs (84 to 236 atoms): 40 to 360 s each on 16 vCPUs (AMD EPYC)."]}